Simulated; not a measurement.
{"property": "local vibrational modes of a defect", "host": "wurtzite AlN", "formula": "AlN", "defect": "Ca on a site of Al paired with Si on a site of Al", "symbol": "Ca_Al–Si_Al", "charge": "+1", "space_group_of_the_host": "P6_3mc", "series": ["Local modes of Si on a site of Al paired with another defect, in wurtzite AlN", "Local modes of Ca_Al–Si_Al in wurtzite AlN, by charge", "Local modes of Ca_Al–Si_Al(+1) across hosts"], "method": "Every value is calculated by DFT, and not measured, in the plane-wave PAW program VASP 6.6.1, and is in the meta-GGA r²SCAN unless it's under another method's name. The cell has 72 sites, on the lattice of r²SCAN in our DFT code, with one mean-value k-point, a cutoff of 500 eV and the PAW files Al, Ca_sv_GW, N_GW_new and Si. Its charge has a uniform background, and its forces no correction for that. Each run began with a rough one in PBEsol, from neutral atoms, whose mismatch in charge can set off a BRMIX warning there. The form and spin that it starts from were the lowest at this charge in HSE06, in a search of many sites, shapes and spins in our DFT code, on an earlier build, in which this charge is stable for some Fermi levels. That leaves out states whose carrier spreads into the host's bands. Such a search misses a lower form in about 4% of cases. r²SCAN relaxed that start, and moved the light atom (Si#1) by ±0.02 Å along three axes. The other force constants began as the perfect supercell's in r²SCAN, with guessed springs for new bonds. Those that a local mode needs were then calculated, by further moves along it, until at least 95% of it lay along calculated moves. That analysis is by our own code. To compare methods, the screened hybrid HSE06 and the GGAs PBEsol and RPBE were each set to relax the defect in that cell, and to move it there along the highest of those modes, up to three (only the highest of a degenerate set), allowing for a small change in their shape. All keep that one lattice. Each method's own would change its values. There is no dispersion term, spin–orbit coupling, temperature or zero-point expansion of the lattice.", "lab_check": "For modes of heavier atoms, r²SCAN passed a check against 45 measured lines in semiconductors, with none in an oxide. It found no mode for one. Its harmonic values of the rest were 2.0% off on average and 9% at worst, and its changes between defects in one host were 8% off, with the right sign in 269 of the 270 that were over 3%. HSE06 was about 2% off, and PBEsol and RPBE 3 to 4% too low. Over both H and heavier atoms, 45 isotope shifts were 4.6% off. Most of the measured lines were read in abstracts, reviews and tables, and no mode in a gap of the host's bands was among them.", "known_error": "In 95 defects in oxides, nitrides and other crystals with wide gaps, a cell of about twice this size changed local modes by 0.5% on average and 2.6% at most, but for one that relaxed otherwise. A 2×2×2 k-mesh changed those of about 120 defects by 0.2% on average and 3% at most. Harder PAW files at 950 eV changed 115 defects' modes by 0.5% on average and 7% at most. Moving every atom changed three defects' by at most 0.2%. A mode near a band's edge can count as local in one cell and not in another, and one can be missed if it's weakly localised, above all in a gap, or if it lies mostly on a displaced neighbour. Under 1,000 cm⁻¹ HSE06's values, which come from its forces, are now and then rough. ", "definitions": "A local mode here lies outside the perfect crystal's phonon bands (over 1% above their top, or in a gap and 2.5% clear of them), and has at least 30% of its kinetic energy on the light atoms and their neighbours. The defect's other atoms may have modes of their own, which are given apart, and only where they were calculated and lie over 2% above the bands. The point group is that of the atoms within about 3 Å of the defect, to 0.05 Å. Modes that it makes degenerate are given as one, at their mean, since the cell's shape and its k-points can split them, and can lower the point group too. Wavenumbers are harmonic unless they're called anharmonic, and are for each element's commonest isotope. Whether a mode shows in infrared absorption or Raman scattering isn't calculated. A light atom's force constants and own wavenumbers are with every other atom held, along its three principal axes, and aren't lines of a spectrum. Its quartiles are those of the wavenumbers among which its kinetic energy along that axis is shared once all atoms move. Inside the host's bands these are rough, since they rest mostly on the perfect crystal's force constants, and are no sharp lines. A small v is a vacancy.", "structure_in_r²SCAN": {"shape": "One Ca lies on a 4-fold site of Al, with 5 N at 2.17 to 2.89 Å. One Si lies on a 4-fold site of Al, with 4 N at 1.71 to 1.79 Å. Those two atoms are 3.24 Å apart.", "point_group": "C1", "atoms_Å": {"Si#1": "0.000 0.000 0.000", "N#2": "-1.456 -0.644 -0.636", "N#3": "0.049 1.691 -0.549", "N#4": "-0.006 -0.043 1.791", "N#5": "1.450 -0.894 -0.555", "Ca#6": "-1.637 -2.796 -0.110", "N#7": "-3.473 -3.859 -0.728"}, "largest_force_left_eV/Å": 0.006}, "electrons_in_r²SCAN": {"net_spin_μB": 1, "moments_in_the_atoms'_spheres_μB": {"Ca#6": 0.05, "N#7": 0.5}, "least_gap_within_one_spin_at_the_k_point_eV": 0.46, "energies_of_other_net_spins_above_it_unrelaxed_eV": {"3 μB": 5.44}}, "top_of_the_host's_phonon_bands_in_r²SCAN": "898 cm⁻¹, from the force constants of a perfect cell of 160 sites. Those lack the long-range field of the longest longitudinal optical waves, which may lie higher, or in a gap. Without that field a gap among the optical bands can also close, and a mode in it then isn't listed.", "local_modes": [{"r²SCAN_wavenumber_cm⁻¹": 917, "degeneracy": 1, "lies": "2% above the host's phonon bands, but so near them that the longest longitudinal optical waves, which the cell lacks, may reach it", "motion": "It mainly stretches N#2–Si#1.", "shares_of_its_kinetic_energy": {"N#2": 0.62, "Si#1": 0.18}, "moves_for_a_longest_of_1": {"Si#1": "0.33 0.12 0.14", "N#2": "-0.88 -0.33 -0.35", "N#3": "-0.01 0.11 -0.04", "N#4": "-0.04 -0.01 0.07"}, "changes_of_bonds_with_those_moves": {"Si#1–N#2": 1.38, "Si#1–N#5": -0.12}, "isotopes_in_r²SCAN": [{"change": "³⁰Si in place of ²⁸Si at Si#1", "wavenumber_cm⁻¹": 912, "shift_cm⁻¹": -5.3}, {"change": "¹⁵N in place of ¹⁴N at N#2", "no_value": "It then mixes with other modes, or no longer counts as local."}], "by_method_cm⁻¹": {"r²SCAN": 917, "HSE06": 925, "PBEsol": 899, "RPBE": 905}, "methods'_range_as_%_of_their_mean": 2.9}], "light_atoms_in_r²SCAN": [{"atom": "Si#1", "neighbours_Å": {"N#2": 1.714, "N#3": 1.779, "N#4": 1.792, "N#5": 1.792}, "principal_axes": [{"axis": "-0.86 -0.38 -0.34", "force_constant_eV/Å²": 37.0, "own_wavenumber_cm⁻¹": 600, "quartiles_cm⁻¹": [340, 500, 760]}, {"axis": "0.33 -0.93 0.19", "force_constant_eV/Å²": 30.3, "own_wavenumber_cm⁻¹": 543, "quartiles_cm⁻¹": [330, 470, 710]}, {"axis": "-0.39 0.05 0.92", "force_constant_eV/Å²": 28.6, "own_wavenumber_cm⁻¹": 527, "quartiles_cm⁻¹": [290, 440, 680]}]}], "bonds_by_method_Å": {"mean from Si#1 to N#2 and N#3": {"r²SCAN": 1.746, "HSE06": 1.744, "PBEsol": 1.749, "RPBE": 1.749}}, "host_crystal": {"primitive_cell_Å": ["3.1071 0.0000 0.0000", "-1.5536 2.6908 0.0000", "0.0000 0.0000 4.9789"], "supercell_matrices": {"72 sites": [[-3, -1, -1], [3, 1, -1], [0, -3, 1]]}}, "run_times": ["r²SCAN relaxation, force constants and local modes, in VASP, in the small cell (72 atoms): 1,680 s on 16 vCPUs (Intel Xeon).", "HSE06 relaxation and displacements, in VASP, in the small cell (72 atoms): 549 s on 32 vCPUs (AMD EPYC).", "PBEsol relaxation and displacements, in VASP, in the small cell (72 atoms): 355 s on 16 vCPUs (Intel Xeon).", "RPBE relaxation and displacements, in VASP, in the small cell (72 atoms): 356 s on 16 vCPUs (Intel Xeon).", "r²SCAN single point at another spin, in VASP, in the small cell (72 atoms): 80 s on 16 vCPUs (AMD EPYC)."]}